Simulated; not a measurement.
{"series": "Adsorption of water and the alcohols, ROH, on W(110), with half a layer of O in threefold hollows (2×1)", "what_changes": "the group R", "about": "These values are gathered from the members' own records, and the series may have further members that aren't given here. A pair of members is compared in the methods that have both. The methods disagree on it if two put it in opposite orders, each by more than any stated margin, and it's otherwise too close to tell if one is within that margin. Signs are counted likewise. A percentage is null where the mean size is within the margin. Agreement between methods doesn't show that they're right.", "quantities": [{"quantity": "adsorption energy, in eV", "methods_and_checks": ["Plane-wave PAW DFT, with one adsorbate in a periodic slab's cell. A learned potential proposed the poses, r²SCAN+rVV10 relaxed the best, and the other functionals took its lowest structure, which they relaxed again on metals and left as it was elsewhere, so another form may be lower in them. Each value is for the lowest structure found in which the adsorbate stays whole, counted from the clean slab and the free adsorbate, and is negative for binding. A member that reacted in every start, or in effect in its lowest structure, is missing. Reactions weren't searched for and no barrier was calculated, so a member with no remark on a lower product may be only metastable too. Members can also differ in their cell, as each one's coverage shows, and unlike surfaces in their slab's thickness and in how fully they're ended."], "members": [{"member": "H2O", "note": "0.9 per nm²; O bonded to the surface's W at 2.29 Å; its class is unchecked against measurements", "r²SCAN+rVV10": -0.74, "rev-vdW-DF2": -0.63, "vdW-DF2": -0.49, "RPBE": -0.18}, {"member": "MeOH", "note": "0.9 per nm²; O bonded to the surface's W at 2.26 Å; its class is unchecked against measurements", "r²SCAN+rVV10": -0.95, "rev-vdW-DF2": -0.82, "vdW-DF2": -0.69, "RPBE": -0.18}, {"member": "EtOH", "note": "0.9 per nm²; O bonded to the surface's W at 2.36 Å; its class is unchecked against measurements", "r²SCAN+rVV10": -1.03, "rev-vdW-DF2": -0.86, "vdW-DF2": -0.68}, {"member": "iPrOH", "note": "0.9 per nm²; O bonded to the surface's W at 2.21 Å; its class is unchecked against measurements", "r²SCAN+rVV10": -1.11, "rev-vdW-DF2": -0.97, "vdW-DF2": -0.82}, {"member": "BuOH", "note": "0.9 per nm²; O bonded to the surface's W at 2.23 Å; its class is unchecked against measurements", "r²SCAN+rVV10": -1.2, "rev-vdW-DF2": -1.04, "vdW-DF2": -0.89}], "agreement": {"margin": 0.05, "all methods": {"on_each_member's_sign": {"agree": 5, "disagree": 0}, "on_each_pair's_order": {"agree": 8, "disagree": 0, "too_close_to_tell": 2}}, "rev-vdW-DF2 against r²SCAN+rVV10": {"on_each_member's_sign": {"agree": 5, "disagree": 0}, "on_each_pair's_order": {"agree": 9, "disagree": 0, "too_close_to_tell": 1}, "mean_difference": 0.142, "mean_absolute_difference_as_percent_of_the_mean_size": 14.1, "mean_absolute_difference_in_changes_between_members_as_percent_of_their_mean_size": 13.9}, "vdW-DF2 against r²SCAN+rVV10": {"on_each_member's_sign": {"agree": 5, "disagree": 0}, "on_each_pair's_order": {"agree": 9, "disagree": 0, "too_close_to_tell": 1}, "mean_difference": 0.292, "mean_absolute_difference_as_percent_of_the_mean_size": 29.0, "mean_absolute_difference_in_changes_between_members_as_percent_of_their_mean_size": 23.1}, "RPBE against r²SCAN+rVV10": {"on_each_member's_sign": {"agree": 2, "disagree": 0}, "on_each_pair's_order": {"agree": 0, "disagree": 0, "too_close_to_tell": 1}, "mean_difference": 0.665, "mean_absolute_difference_as_percent_of_the_mean_size": 78.7, "mean_absolute_difference_in_changes_between_members_as_percent_of_their_mean_size": 100.0}}}]}